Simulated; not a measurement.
{"reaction": "MoH2Cl2 + AlH3 → MoH3Cl + AlH2Cl", "what": "Exchange of ligands in the gas: Cl on Mo changes places with H on the Al of AlH3.", "about": "One reaction of two uncharged molecules in the gas. The first is a precursor for atomic layer or chemical vapour deposition, a fragment of one or the product of its earlier exchanges, and the other a co-reactant, etchant, by-product or radical that it may meet. Such reactions run where doses overlap, and are only analogues of those on a surface. The reaction was listed by rule, so the same pair may react faster in another way, and its molecules may never have been made. Each is taken as a monomer, though some, such as BH3 and many of Al's, dimerise. Formulas show which atoms are joined, and no multiple bonds.", "method": {"program": "PySCF 2.15.1, in Gaussian basis sets with density fitting. Elements beyond Kr have scalar-relativistic core potentials, and lighter ones no relativity.", "search": "The learned potential OrbMol-v2 searched each molecule's shapes, conformers and spins. It sought the path from random guesses with the bonds half made, and by drawing the free molecules together, and followed each saddle down on both sides. Isomers of one complex are taken to interconvert freely.", "structures": "The lowest few forms of each molecule and the lowest path's saddles were relaxed in ωB97X-D3(BJ), in def2-TZVP with def2-SVP on C and H. So were that path's intermediates, and the reactants' complex and the deepest one where the potential binds them by over 34 kJ/mol, in one whole spin. That functional also gave the harmonic vibrations (by finite differences), the dipoles, the Mayer bond orders and the Hirshfeld charges, whose free atoms are spherical, spin-restricted Hartree–Fock ones.", "energies": "Single points on those structures in def2-TZVPD, with no counterpoise correction. ωB97M-V is the main method, and each molecule has the spin that is lowest in it. Open shells are unrestricted, and so is a singlet saddle, pair's complex or molecule with a partly filled d shell, where ωB97X-D3(BJ) finds that lower. Those states were tested for stability only in that functional, from which the others start. The d⁰ molecules of Cr, Ru and Os were tested too, unless a doubt says otherwise, but are taken as open shells only where all four functionals prefer that by 8 kJ/mol or more, since exact exchange favours it. Other singlet molecules are restricted and untested. r²SCAN has no exact exchange, and usually puts barriers too low. Spin–orbit coupling is left out, but for the levels of free O, OH and halogen atoms, which are from separate first-order PBE0 runs in our DFT code.", "CCSD(T)": "On restricted Hartree–Fock orbitals with a frozen core, in def2-TZVPP, plus MP2's change on going to def2-QZVPP. It isn't extrapolated to a complete basis. Transition metals' outer s and p shells, and the d shells of Ga to Br and In to I, are correlated in these valence bases with no counterpoise correction, which overbinds their saddles and complexes (by up to 26 kJ/mol, or 39%, in a few tests in MP2).", "thermal_terms": "Ideal gases at 1 bar, of rigid rotors with unscaled harmonic vibrations, each in one conformer. The entropy of modes under about 100 cm⁻¹ is damped by Grimme's formula. All the methods share these terms.", "rates": "Transition-state theory from the free reactants over each saddle, with Eckart's tunnelling. That is in series with their meeting, as hard spheres 5 Å across, and with the products' parting, by detailed balance with such a meeting (or for a single product, with its falling apart at kT/h). They're forward rates, in the limit of high pressure, with any complex in a steady state. An error of 10 kJ/mol changes one eightfold at 300 °C. The shared entropies' error can be tenfold too, and isn't in the spread."}, "known_errors": ["Against measurements on small molecules, ωB97M-V missed three of our five marks. Its reaction enthalpies are off by 7 kJ/mol on average (8%) in 27 cases with no transition metal, which passed, and by 20 (24%) in 14 with one, which missed. Its 16 rates of abstraction are off threefold on average, which passed. Its 12 other rates are off twentyfold, and their changes between like cases by 106%, which missed. The worst are its only two of transition metals: Ti(NMe2)4 with NH3 is ten million times too slow, for no known reason, and Fe(CO)4 with H2, which changes spin, 20,000 times too fast. Its 20 activation energies are off by 7 kJ/mol (42%), which missed. In that order CCSD(T), which lacks that Ti case, is off by 6%, 16%, elevenfold, eightfold and 21%. Four more cases have no calculated rate. Nearly all the rates are of silanes and germanes, and none is of Mo, W, Ru, Rh or Ir, nor of an exchange between centres, a silylation, an addition to an oxo or a transfer of O.", "In 47 random cases with a rate, most of them small, a separate search from other random starts gave one over ten times higher in 1 (2%), by 300,000 times, and over ten times lower in 2.", "DFT refines only the potential's lowest saddle for a stage, unless that fails. "], "molecules": {"MoH2Cl2": {"spin": "triplet", "other_spins_over_it_kJ_mol": {"singlet, as one determinant that mixes spins (⟨S²⟩ is 0.92 in ωB97M-V), so the pure spin's gap can be twice this": {"ωB97M-V": 34.5, "PW6B95-D3(BJ)": 32.8, "PBE0-D3(BJ)": 35.4, "r²SCAN-D4": 39.8}}, "reacting_bonds": ["Mo–Cl 2.23 Å, order 1.09"], "charges_e": ["Mo +0.56"], "dipole_D": 0.39, "symmetry_number": 2}, "AlH3": {"spin": "singlet", "reacting_bonds": ["Al–H 1.59 Å, order 0.95"], "charges_e": ["Al +0.49"], "dipole_D": 0.0, "symmetry_number": 6}, "MoH3Cl": {"spin": "triplet", "other_spins_over_it_kJ_mol": {"singlet, as one determinant that mixes spins (⟨S²⟩ is 1.00 in ωB97M-V), so the pure spin's gap can be twice this": {"ωB97M-V": 42.6, "PW6B95-D3(BJ)": 40.9, "PBE0-D3(BJ)": 44.8, "r²SCAN-D4": 52.2}}, "reacting_bonds": ["Mo–H 1.68 Å, order 0.98"], "charges_e": ["Mo +0.55"], "dipole_D": 1.0, "symmetry_number": 3}, "AlH2Cl": {"spin": "singlet", "reacting_bonds": ["Al–Cl 2.10 Å, order 1.18"], "charges_e": ["Al +0.52"], "dipole_D": 1.3, "symmetry_number": 2}}, "reaction_enthalpy_at_298_K_kJ_mol": {"ωB97M-V": -14.1, "PW6B95-D3(BJ)": -9.0, "PBE0-D3(BJ)": -10.6, "r²SCAN-D4": -11.7, "CCSD(T)": -8.4, "range": "5.7 kJ/mol, 53% of their mean size", "signs": "agree"}, "of_which_zero_point_kJ_mol": 2.7, "reaction_entropy_at_298_K_J_mol_K": 5.6, "ωB97M-V_reaction_free_energy_at_1_bar_kJ_mol": {"100 °C": -16.3, "200 °C": -17.1, "300 °C": -18.0, "400 °C": -18.8}, "paths": [{"whole_spin": "triplet", "tries": 64, "path": "The lowest found. A lower one may exist.", "stages": [{"no_barrier": "On the potential the free reactants can fall together into the products' complex with no barrier. ωB97X-D3(BJ) single points at 24 places on that approach, from +1 to -173 kJ/mol over those molecules in their lowest spins, show none over 4 kJ/mol, though one between two of them wouldn't show, and that functional and basis tend to bind more than ωB97M-V does."}], "lowest_complexes_found": [{"what": "the products' complex", "enthalpy_over_the_free_reactants_at_298_K_kJ_mol": {"ωB97M-V": -173.0, "PW6B95-D3(BJ)": -177.8, "PBE0-D3(BJ)": -187.6, "r²SCAN-D4": -179.7, "range": "14.6 kJ/mol, 8% of their mean size", "signs": "agree"}, "entropy_at_298_K_J_mol_K": -140.6, "parting": ["Mo–Cl 4.08 Å, order 0.03", "Al–H 2.16 Å, order 0.13"], "forming": ["Mo–H 1.66 Å, order 0.80", "Al–Cl 2.11 Å, order 1.15"], "other_bonds_between_the_two": ["Mo–Al 2.61 Å, order 0.58", "Mo–H 1.74 Å, order 0.62", "H–Al 1.74 Å, order 0.43"], "charge_on_the_first_reactants_atoms_e": -0.12, "spin_on_them": 1.92}, {"what": "the reactants' complex", "enthalpy_over_the_free_reactants_at_298_K_kJ_mol": {"ωB97M-V": -130.1, "PW6B95-D3(BJ)": -140.4, "PBE0-D3(BJ)": -145.9, "r²SCAN-D4": -145.2, "range": "15.8 kJ/mol, 11% of their mean size", "signs": "agree"}, "entropy_at_298_K_J_mol_K": -138.5, "parting": ["Mo–Cl 2.25 Å, order 1.11", "Al–H 1.71 Å, order 0.45"], "forming": ["Mo–H 1.80 Å, order 0.48", "Al–Cl 3.97 Å, order 0.00"], "other_bonds_between_the_two": ["Mo–Al 2.69 Å, order 0.53", "H–Al 1.77 Å, order 0.38"], "charge_on_the_first_reactants_atoms_e": -0.01, "spin_on_them": 1.91}]}], "rates": {"no_saddle": "The methods enter only by the reaction's free energy, so their agreement says nothing of the rate's error.", "°C": [100, 200, 300, 400], "log10_rate_constant_cm3_per_molecule_and_s": {"hard spheres": [-9.4, -9.3, -9.3, -9.3]}, "ωB97M-V_log10_chance_per_collision": [0.0, 0.0, 0.0, 0.0], "ωB97M-V_limited_at_300_°C_by": "the reactants' meeting, so this is only a ceiling, and the need to line up can make the real rate far lower"}, "doubts": ["Some of these results are doubtful; see the notes after them."], "notes_on_the_results": {"doubts": ["At 100 °C and 1 bar a complex's free energy in ωB97M-V is 104 kJ/mol under both the free reactants' and the products'. So once collisions have cooled it the pair can be held there, and the products may come far more slowly than this rate, which counts only free reactants."]}, "run_times": ["search over shapes, conformers and spins, with the learned potential OrbMol-v2, 4 runs (4 to 5 atoms): 13 to 18 s each on 4 vCPUs (AMD EPYC, Intel Xeon).", "ωB97X-D3(BJ) relaxations and vibrations, and single points in four functionals, in PySCF, 2 runs (5 atoms): 514 to 690 s each on 16 vCPUs (AMD EPYC).", "ωB97X-D3(BJ) relaxations and vibrations, and single points in four functionals, in PySCF, 2 runs (4 atoms): 15 to 25 s each on 4 vCPUs (AMD EPYC).", "search for a reaction's path, with the learned potential OrbMol-v2 (9 atoms): 185 s on 16 vCPUs (AMD EPYC).", "ωB97X-D3(BJ) single points along a path, in PySCF (9 atoms): 474 s on 8 vCPUs (AMD EPYC).", "ωB97X-D3(BJ) relaxation of a complex, its vibrations, and single points in four functionals, in PySCF, 2 runs (9 atoms): 429 to 454 s each on 8 vCPUs (AMD EPYC).", "CCSD(T) in a triple-zeta basis, and MP2 in that and a quadruple-zeta one, in PySCF (5 atoms): 526 s on 8 vCPUs (AMD EPYC).", "CCSD(T) in a triple-zeta basis, and MP2 in that and a quadruple-zeta one, in PySCF, 3 runs (4 to 5 atoms): 7 to 360 s each on 4 vCPUs (AMD EPYC)."]}